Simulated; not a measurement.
{"material": "Fm-3m KI(110) on P2₁/c As₂Se₃(010)", "family": "junctions of semiconductors and insulators", "design": {"substrate": "As2Se3", "film": "KI", "fit": 1}, "method": "One abrupt interface between two stoichiometric slabs in vacuum, at 0 K, with the film strained to the substrate. Indices are on the axes of each space group's standard setting. Each crystal was relaxed beforehand in r²SCAN+rVV10 in VASP. The learned potential PET-MAD ranked its faces and endings, and with D3 chose the arrangement, and but for magnetic metals and some other magnets set the film's thinning and inner displacements and each slab's far face, which DFT holds as they are. r²SCAN+rVV10 in our DFT code (PAW, 480 eV, dipole correction) relaxed up to 6 Å on each side of the interface, and the same atoms of each slab alone, for up to three pairs of endings. The values are those of the pair with the highest work of separation less the cost of its two cuts, which is the potential's less what the bare slabs gain in DFT. Band edges are those of the unstrained bulk crystals in HSE06, plus any spin–orbit shift from r²SCAN in VASP, lined up by the atoms' potentials in each slab's middle, and followed to the interface along any field there.", "check_against_measurements": {"summary": "The valence offsets were compared with published measurements on 103 pairs, whatever face was measured, and the conduction offsets on 40, many of them derived from measured gaps. They were 0.91 and 0.93 eV off (root mean square). Half of the valence offsets were within 0.38 eV, but 19 missed by over 1 eV, and the worst by 3.9 eV. Sorted afterwards, those with a face that is said to be made neutral by a partly filled plane, or with a warning of a field, did no better than predicting no change, and those with a gap of over 6 eV were about 1.2 eV off. The work and the dipole are unchecked. About a fifth of the library was added after this comparison: most of its magnets, ordered alloys and semimetals, every crystal of over 24 atoms, and those with Pr, Nd or a noble gas.", "properties": {"valence offset": {"bar": "missed, with a mean error in a change of 0.92 eV, against a bar of 0.35 and 1.76 for predicting no change", "least_change_taken_as_resolved": "0.95 eV"}, "conduction offset": {"bar": "missed, with a mean error in a change of 0.70 eV, against a bar of 0.35 and 1.42 for predicting no change", "least_change_taken_as_resolved": "0.95 eV"}}}, "known_limit": "Our DFT code often warns that a k-mesh, which is shifted off Γ, lacks the crystal's symmetry. For 107 bulk crystals with that warning, the HSE06 gaps were within 0.1 eV of VASP's. Its effect on the slabs is untested.", "warnings": ["Nothing tests how far the two crystals would react in time, or whether this interface could be grown. Other faces, endings or oxygen contents can give very different values."], "substrate": {"formula": "As2Se3", "space_group": "P2_1/c", "lattice_lengths_A": [4.306, 9.982, 12.828], "face": "(010)", "cells_in_the_ending": 1, "outer_planes_before_relaxing": "Se₂, As₂Se at 1.0 Å, As₂Se at 2.2 Å, Se₂ at 3.0 Å", "on_the_relaxed_bare_face": "each element's outermost atom lies at a depth of 0.0 Å for Se and 0.8 Å for As", "hse06_gap_eV": 1.96, "r2scan_rvv10_gap_without_spin_orbit_coupling_eV": 1.47, "spin_orbit_coupling_included": true, "bare_ionisation_energy_eV": 5.66, "bare_electron_affinity_eV": 3.69}, "film": {"formula": "KI", "space_group": "Fm-3m", "lattice_lengths_A": [7.013, 7.013, 7.013], "face": "(110)", "cells_in_the_ending": 1, "outer_planes_before_relaxing": "KI, KI at 2.5 Å", "on_the_relaxed_bare_face": "each element's outermost atom lies at a depth of 0.0 Å for I and 0.1 Å for K", "note": "The lattice lengths are the unstrained crystal's, and the bare levels the strained film's.", "hse06_gap_eV": 4.71, "r2scan_rvv10_gap_without_spin_orbit_coupling_eV": 4.57, "spin_orbit_coupling_included": true, "bare_ionisation_energy_eV": 5.96, "bare_electron_affinity_eV": 1.25}, "fit": "3 cells of KI(110) on 2 of As₂Se₃(010), with [1-1-2] along [100], in 104.4 Å² and 148 atoms; the film is strained by +0.5% and −0.5% in the plane and +0.4% along its normal", "values": {"valence_offset_eV": -0.57, "conduction_offset_eV": 2.17, "work_of_separation_J_per_m2": 0.23, "shortest_distance_across_A": 3.34, "interface_dipole_eV": -0.27, "alignment": "straddling (type I), with the lower conduction edge in As₂Se₃ and the higher valence edge in As₂Se₃"}, "standard_errors": {}, "definitions": {"valence_offset_eV": "The film's valence edge less the substrate's.", "conduction_offset_eV": "The film's conduction edge less the substrate's.", "work_of_separation_J_per_m2": "The energy to part the interface into two relaxed slabs, with the film still strained.", "shortest_distance_across_A": "The shortest distance between an atom of the substrate and one of the film.", "interface_dipole_eV": "How far joining raises the film's levels against the substrate's, from where a common vacuum level puts them."}, "search": ["the learned potential PET-MAD, with D3's dispersion, relaxed 32 placings, and has a work of separation of 0.25 J/m² for this one", "As₂Se₃ ends, before relaxing and in one cell of its face, in Se₂, As₂Se at 1.0 Å, As₂Se at 2.2 Å, Se₂ at 3.0 Å", "KI ends, before relaxing and in one cell of its face, in KI, KI at 2.5 Å"], "other_endings": [], "bonding": "shortest distance across 3.34 Å (K–Se, the film's atom first); contacts within 1.17 times their covalent radii and 0.7 Å of both atoms' shortest: K–Se 3.8 per nm² at 3.34–3.70 Å", "structure": {"cell_A": [[8.613, 0.0, 0.0], [-0.109, 12.122, 0.0], [0.0, 0.0, 57.6]], "symbols": "Se Se As As Se Se As As Se Se Se Se As As Se Se As As Se Se Se Se As As Se Se As As Se Se Se Se As As Se Se As As Se Se Se Se As As Se Se As As Se Se Se Se As As Se Se As As Se Se Se Se As As Se Se As As Se Se Se Se As As Se Se As As Se Se Se Se As As Se Se As As Se Se Se Se As As Se Se As As Se Se K I K I K I K I K I K I K I K I K I K I K I K I K I K I K I K I K I K I K I K I K I K I K I K I", "substrate_atoms": 100, "positions_from_the_learned_potential_A": [[2.31, 10.37, 7.22], [2.38, 4.96, 7.37], [3.85, 12.05, 8.06], [3.94, 3.3, 8.21], [0.33, 7.64, 8.26], [2.53, 1.57, 9.2], [1.75, 9.35, 9.3], [1.75, 6.02, 9.42], [0.17, 11.0, 10.12], [0.22, 4.33, 10.3], [4.12, 7.92, 12.2], [4.18, 1.18, 12.48], [2.62, 6.2, 13.05], [2.61, 2.86, 13.27], [1.81, 10.65, 13.31], [4.01, 4.59, 14.27], [0.4, 8.92, 14.32], [0.52, 0.13, 14.54], [1.97, 7.25, 15.1], [2.02, 1.86, 15.38], [2.17, 10.26, 17.19], [2.23, 4.88, 17.48], [3.68, 11.99, 18.04], [3.8, 3.2, 18.26], [0.18, 7.53, 18.3], [2.39, 1.47, 19.26], [1.59, 9.26, 19.31], [1.58, 5.93, 19.53], [0.02, 10.94, 20.09], [0.07, 4.2, 20.38], [4.12, 7.92, 22.18], [4.18, 1.18, 22.47], [2.62, 6.2, 23.03], [2.61, 2.86, 23.25], [1.81, 10.65, 23.29], [4.01, 4.59, 24.25], [0.4, 8.92, 24.3], [0.52, 0.13, 24.52], [1.97, 7.25, 25.08], [2.02, 1.86, 25.37], [2.36, 10.32, 27.25], [2.39, 4.94, 27.43], [3.87, 12.05, 28.11], [3.96, 3.26, 28.19], [0.33, 7.57, 28.42], [2.57, 1.56, 29.27], [1.76, 9.3, 29.34], [1.8, 5.92, 29.54], [0.21, 10.96, 30.16], [0.29, 4.18, 30.32], [6.62, 10.37, 7.22], [6.69, 4.96, 7.37], [8.16, 12.05, 8.06], [8.25, 3.3, 8.21], [4.64, 7.64, 8.26], [6.84, 1.57, 9.2], [6.05, 9.35, 9.3], [6.05, 6.02, 9.42], [4.48, 11.0, 10.12], [4.52, 4.33, 10.3], [8.43, 7.92, 12.2], [8.48, 1.18, 12.48], [6.92, 6.2, 13.05], [6.91, 2.86, 13.27], [6.11, 10.65, 13.31], [8.32, 4.59, 14.27], [4.71, 8.92, 14.32], [4.82, 0.13, 14.54], [6.28, 7.25, 15.1], [6.33, 1.86, 15.38], [6.48, 10.26, 17.19], [6.53, 4.88, 17.48], [7.99, 11.99, 18.04], [8.1, 3.2, 18.26], [4.49, 7.53, 18.3], [6.7, 1.47, 19.26], [5.9, 9.26, 19.31], [5.89, 5.93, 19.53], [4.33, 10.94, 20.09], [4.38, 4.2, 20.38], [8.43, 7.92, 22.18], [8.48, 1.18, 22.47], [6.92, 6.2, 23.03], [6.91, 2.86, 23.25], [6.11, 10.65, 23.29], [8.32, 4.59, 24.25], [4.71, 8.92, 24.3], [4.82, 0.13, 24.52], [6.28, 7.25, 25.08], [6.33, 1.86, 25.37], [6.61, 10.32, 27.33], [6.71, 4.97, 27.43], [8.14, 12.04, 28.11], [8.25, 3.27, 28.19], [4.66, 7.64, 28.43], [6.84, 1.56, 29.22], [6.05, 9.34, 29.47], [6.08, 5.98, 29.51], [4.48, 11.06, 30.21], [4.49, 4.31, 30.28], [0.83, 2.59, 50.27], [6.56, 4.61, 50.38], [5.14, 2.59, 47.96], [8.02, 0.57, 47.91], [0.82, 2.6, 45.43], [6.54, 4.62, 45.43], [5.12, 2.6, 42.94], [8.01, 0.58, 42.94], [0.82, 2.6, 40.45], [6.54, 4.62, 40.45], [5.12, 2.6, 37.97], [8.01, 0.58, 37.97], [0.82, 2.61, 35.53], [6.52, 4.63, 35.47], [5.14, 2.49, 33.0], [8.01, 0.64, 33.24], [3.67, 6.63, 50.27], [0.78, 8.65, 50.38], [7.97, 6.64, 47.96], [2.24, 4.61, 47.91], [3.65, 6.64, 45.43], [0.76, 8.66, 45.43], [7.96, 6.64, 42.94], [2.24, 4.62, 42.94], [3.65, 6.64, 40.45], [0.76, 8.66, 40.45], [7.96, 6.64, 37.97], [2.24, 4.62, 37.97], [3.69, 6.69, 35.47], [0.77, 8.66, 35.41], [7.96, 6.55, 32.94], [2.25, 4.67, 33.29], [6.5, 10.67, 50.27], [3.72, 0.57, 50.38], [2.19, 10.68, 47.96], [5.08, 8.65, 47.91], [6.49, 10.68, 45.43], [3.71, 0.58, 45.43], [2.18, 10.68, 42.94], [5.07, 8.66, 42.94], [6.49, 10.68, 40.45], [3.71, 0.58, 40.45], [2.18, 10.68, 37.97], [5.07, 8.66, 37.97], [6.48, 10.62, 35.41], [3.72, 0.55, 35.5], [2.21, 10.79, 32.98], [5.09, 8.56, 32.89]], "relaxed_positions_A": [[2.31, 10.37, 7.22], [2.38, 4.96, 7.37], [3.85, 12.05, 8.06], [3.94, 3.3, 8.21], [0.33, 7.64, 8.26], [2.53, 1.57, 9.2], [1.75, 9.35, 9.3], [1.75, 6.02, 9.42], [0.17, 11.0, 10.12], [0.22, 4.33, 10.3], [4.12, 7.92, 12.2], [4.18, 1.18, 12.48], [2.62, 6.2, 13.05], [2.61, 2.86, 13.27], [1.81, 10.65, 13.31], [4.01, 4.59, 14.27], [0.4, 8.92, 14.32], [0.52, 0.13, 14.54], [1.97, 7.25, 15.1], [2.02, 1.86, 15.38], [2.17, 10.26, 17.19], [2.23, 4.88, 17.48], [3.68, 11.99, 18.04], [3.8, 3.2, 18.26], [0.18, 7.53, 18.3], [2.39, 1.47, 19.26], [1.59, 9.26, 19.31], [1.58, 5.93, 19.53], [0.02, 10.94, 20.09], [0.07, 4.2, 20.38], [4.12, 7.92, 22.18], [4.18, 1.18, 22.47], [2.62, 6.2, 23.03], [2.61, 2.86, 23.25], [1.81, 10.65, 23.29], [4.01, 4.59, 24.25], [0.4, 8.92, 24.3], [0.52, 0.13, 24.52], [1.97, 7.25, 25.08], [2.02, 1.86, 25.37], [2.38, 10.29, 27.26], [2.39, 4.92, 27.44], [3.87, 12.04, 28.1], [3.96, 3.24, 28.18], [0.34, 7.55, 28.39], [2.57, 1.54, 29.28], [1.74, 9.28, 29.34], [1.78, 5.89, 29.56], [0.19, 10.97, 30.16], [0.3, 4.13, 30.34], [6.62, 10.37, 7.22], [6.69, 4.96, 7.37], [8.16, 12.05, 8.06], [8.25, 3.3, 8.21], [4.64, 7.64, 8.26], [6.84, 1.57, 9.2], [6.05, 9.35, 9.3], [6.05, 6.02, 9.42], [4.48, 11.0, 10.12], [4.52, 4.33, 10.3], [8.43, 7.92, 12.2], [8.48, 1.18, 12.48], [6.92, 6.2, 13.05], [6.91, 2.86, 13.27], [6.11, 10.65, 13.31], [8.32, 4.59, 14.27], [4.71, 8.92, 14.32], [4.82, 0.13, 14.54], [6.28, 7.25, 15.1], [6.33, 1.86, 15.38], [6.48, 10.26, 17.19], [6.53, 4.88, 17.48], [7.99, 11.99, 18.04], [8.1, 3.2, 18.26], [4.49, 7.53, 18.3], [6.7, 1.47, 19.26], [5.9, 9.26, 19.31], [5.89, 5.93, 19.53], [4.33, 10.94, 20.09], [4.38, 4.2, 20.38], [8.43, 7.92, 22.18], [8.48, 1.18, 22.47], [6.92, 6.2, 23.03], [6.91, 2.86, 23.25], [6.11, 10.65, 23.29], [8.32, 4.59, 24.25], [4.71, 8.92, 24.3], [4.82, 0.13, 24.52], [6.28, 7.25, 25.08], [6.33, 1.86, 25.37], [6.6, 10.3, 27.32], [6.69, 4.96, 27.46], [8.12, 12.03, 28.1], [8.24, 3.26, 28.19], [4.66, 7.62, 28.4], [6.84, 1.55, 29.24], [6.03, 9.33, 29.47], [6.05, 5.96, 29.53], [4.47, 11.06, 30.2], [4.47, 4.29, 30.29], [0.84, 2.6, 50.26], [6.56, 4.62, 50.38], [5.14, 2.6, 47.95], [8.03, 0.58, 47.9], [0.82, 2.6, 45.42], [6.55, 4.62, 45.42], [5.13, 2.6, 42.93], [8.02, 0.58, 42.93], [0.82, 2.6, 40.44], [6.55, 4.62, 40.44], [5.13, 2.6, 37.96], [8.02, 0.58, 37.96], [0.82, 2.61, 35.54], [6.52, 4.64, 35.42], [5.13, 2.49, 33.03], [8.01, 0.65, 33.19], [3.67, 6.64, 50.26], [0.78, 8.66, 50.38], [7.98, 6.64, 47.95], [2.25, 4.62, 47.9], [3.66, 6.64, 45.42], [0.77, 8.66, 45.42], [7.97, 6.64, 42.93], [2.24, 4.62, 42.93], [3.66, 6.64, 40.44], [0.77, 8.66, 40.44], [7.97, 6.64, 37.96], [2.24, 4.62, 37.96], [3.69, 6.7, 35.49], [0.77, 8.66, 35.36], [7.96, 6.56, 32.96], [2.24, 4.69, 33.24], [6.51, 10.68, 50.26], [3.73, 0.58, 50.38], [2.2, 10.68, 47.95], [5.09, 8.66, 47.9], [6.49, 10.68, 45.42], [3.71, 0.58, 45.42], [2.19, 10.68, 42.93], [5.08, 8.66, 42.93], [6.49, 10.68, 40.44], [3.71, 0.58, 40.44], [2.19, 10.68, 37.96], [5.08, 8.66, 37.96], [6.49, 10.63, 35.41], [3.72, 0.54, 35.47], [2.2, 10.78, 32.99], [5.09, 8.56, 32.79]], "largest_force_eV_per_A": 0.025}, "run_times": ["structure search with the learned potential PET-MAD and D3 (148 atoms): 298 s on 16 vCPUs (AMD EPYC).", "r²SCAN+rVV10 potentials and edges of a bulk crystal in our DFT code, 2 runs (2 to 20 atoms): 4 to 7 s each on 16 vCPUs (AMD EPYC).", "HSE06 band edges of a bulk crystal in our DFT code, 2 runs (2 to 20 atoms): 7 to 35 s each on 16 vCPUs (AMD EPYC).", "r²SCAN+rVV10 relaxation of a slab in our DFT code, 3 runs (48 to 148 atoms): 33 to 512 s each on 16 vCPUs (AMD EPYC, Intel Xeon).", "r²SCAN+rVV10 single point of a slab in our DFT code, 3 runs (48 to 148 atoms): 24 to 461 s each on 16 vCPUs (AMD EPYC)."]}